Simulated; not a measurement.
{"formula": "Y6Mg23Te", "space_group": "Fm-3m", "property": "plasma frequency and Fermi velocity", "method": {"name": "r²SCAN", "program": "The DFT code and BoltzTraP2 26.3.1", "known_error": "In our tests on 28 metals, its plasma frequencies missed the measured ones by 13% in the median and were mostly too high, most of all in the magnets Fe and FeSn, at 1.7 and 2.6 times the measured."}, "notes": ["BoltzTraP2 interpolated the bands from 1330 irreducible k-points. The sums over the Fermi surface are at 300 K, without spin–orbit coupling. The plasma frequency is Drude's, unscreened. All electrons are taken to have one mean free path λ, which isn't calculated. Correlations that make electrons heavier are left out."], "values": {"plasma_frequency_eV": 2.29, "rms_fermi_velocity_1e5_m_per_s": 2.76, "resistivity_times_mean_free_path_1e-16_ohm_m2": 28.8}, "structure": {"cell": {"a": 14.339}, "sites": [["Y", "24e", 0.2886, 0, 0], ["Mg", "4a", 0, 0, 0], ["Mg", "24d", 0, 0.25, 0.25], ["Mg", "32f", 0.1217, 0.1217, 0.1217], ["Mg", "32f", 0.331, 0.331, 0.331], ["Te", "4b", 0.5, 0.5, 0.5]], "relaxed_in": "r²SCAN", "starting_structure": "a guess, made by putting other elements into another crystal's structure, and relaxing or resizing it with learned potentials"}, "ground_state": {"method": "r²SCAN", "program": "dft", "energy_above_hull_meV_per_atom": 0, "magnetic_order": "none"}, "notes_on_the_results": {"notes": ["On their own k-mesh, these sums have 0.65 states per eV and atom at the Fermi level."]}, "run_times": {"this_property": ["r²SCAN single point with band energies, 14 runs (30 atoms, 4×4×4 k-mesh): from 9 s (bands at 10 k-points) to 2.8 min (bands at 320 k-points) on 16 vCPUs, summing to 16 min.", "BoltzTraP2, band interpolation and Boltzmann transport, 7 runs (30 atoms, 11 bands): from 3 s (10 irreducible k-points) to 34 s (1,330 irreducible k-points) on 4 vCPUs (Intel Xeon), summing to 63 s.", "Together these used 4.3 vCPU-hours."]}}